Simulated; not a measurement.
{"formula": "Sr3NbAs3O", "space_group": "Pnma", "property": "effective masses", "method": {"name": "r²SCAN+rVV10 without spin–orbit coupling or phonons, as the bare bands' conductivity masses, averaged over each edge's carriers at 300 K", "program": "The DFT code and BoltzTraP2 26.3.1", "known_error": "In our tests against HSE06 with spin–orbit coupling, r²SCAN's mean masses were 8% off for the electrons of 12 semiconductors and 13% off for the holes of nine, which were mostly too light."}, "notes": ["A carrier's mass is the harmonic mean over directions.", "The distance to the next band is the least at one k-point, among the states within 0.1 eV of the edge.", "Coordinates of k are in the reciprocal axes of the conventional cell.", "The remaining notes are on the crystal's structure and ground state.", "The gap in r²SCAN+rVV10 is typically 20 to 30% too narrow, by our tests."], "structure": {"cell": {"a": 6.394, "b": 10.693, "c": 12.931}, "sites": [["Sr", "4c", 0.2314, 0.25, 0.1282], ["Sr", "8d", 0.2472, 0.5438, 0.3718], ["Nb", "4c", 0.1572, 0.25, 0.5491], ["As", "4c", 0.2358, 0.25, 0.3642], ["As", "8d", 0.2379, 0.5477, 0.1236], ["O", "4c", 0.3631, 0.25, 0.9453]], "relaxed_in": "r²SCAN+rVV10", "starting_structure": "a guess, made by putting other elements into another crystal's structure, and relaxing or resizing it with learned potentials"}, "values": {"electron_mass_mₑ": 0.97, "electron_masses_by_direction_mₑ": {"along b": 0.78, "along a": 1.0, "along c": 1.2}, "electron_density_of_states_mass_mₑ": 2.1, "effective_density_of_conduction_states_at_300_K_per_cm3": 7.6e+19, "conduction_bottom_at": "near k = (0, 0.33, 0.22)", "distance_to_the_next_conduction_band_eV": 0.0, "hole_mass_mₑ": 1.0, "hole_masses_by_direction_mₑ": {"along c": 0.75, "along a": 0.81, "along b": 3.4}, "hole_density_of_states_mass_mₑ": 1.6, "effective_density_of_valence_states_at_300_K_per_cm3": 5.1e+19, "valence_top_at": "near k = (0, 0.28, 0)", "distance_to_the_next_valence_band_eV": 0.0}, "ground_state": {"method": "r²SCAN+rVV10", "program": "dft", "energy_above_hull_meV_per_atom": 0, "magnetic_order": "none"}, "run_times": {"this_property": ["r²SCAN+rVV10 single point with band energies, 7 runs (32 atoms, 12 k-points): from 10 s (bands at 2 k-points) to 3.0 min (bands at 112 k-points) on 16 vCPUs (AMD EPYC), summing to 12 min.", "BoltzTraP2, band interpolation and Boltzmann transport (32 atoms, 14 bands, 594 irreducible k-points): 11 s on 4 vCPUs (AMD EPYC).", "Together these used 3.2 vCPU-hours."]}}